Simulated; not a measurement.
{"material": "P-43m Cu₃TaS₄(110) on Pnma Sb₂Se₃(101)", "family": "junctions of semiconductors and insulators", "design": {"substrate": "Sb2Se3", "film": "Cu3TaS4", "fit": 1}, "method": "One abrupt interface between two stoichiometric slabs in vacuum, at 0 K, with the film strained to the substrate. Indices are on the axes of each space group's standard setting. Each crystal was relaxed beforehand in r²SCAN+rVV10 in VASP. The learned potential PET-MAD ranked its faces and endings, and with D3 chose the arrangement, and but for magnetic metals and some other magnets set the film's thinning and inner displacements and each slab's far face, which DFT holds as they are. r²SCAN+rVV10 in our DFT code (PAW, 480 eV, dipole correction) relaxed up to 6 Å on each side of the interface, and the same atoms of each slab alone, for up to three pairs of endings. The values are those of the pair with the highest work of separation less the cost of its two cuts, which is the potential's less what the bare slabs gain in DFT. That pair's bare film is then compared, by its shape, with a table, made once beforehand, of the substrates that this library's calculations relaxed for the same cut of its face. Here the most like of them lies clearly above the lowest in a cell that tiles this one, of those with no more paired anions. So the film is also started from that lowest slab, strained to fit, and relaxed and run in the same way as the search's. It ends 0.15 J/m² lower, so the work of separation, the film's bare levels and the dipole are that film's. The field that carries the film's band edges to the interface in the joined cell is still fitted with the search's own film. Band edges are those of the unstrained bulk crystals in HSE06, plus any spin–orbit shift, lined up by the atoms' potentials in each slab's middle, and followed to the interface along any field there. The spin–orbit shifts of Sb₂Se₃ and Cu₃TaS₄ are from r²SCAN in VASP.", "check_against_measurements": {"summary": "The valence offsets were compared with published measurements on 103 pairs, whatever face was measured, and the conduction offsets on 40, many of them derived from measured gaps. They were 0.91 and 0.93 eV off (root mean square). Half of the valence offsets were within 0.38 eV, but 19 missed by over 1 eV, and the worst by 3.9 eV. Sorted afterwards, those with a face that is said to be made neutral by a partly filled plane, or with a warning of a field, did no better than predicting no change, and those with a gap of over 6 eV were about 1.2 eV off. The work and the dipole are unchecked. About a fifth of the library was added after this comparison: most of its magnets, ordered alloys and semimetals, every crystal of over 24 atoms, and those with Pr, Nd or a noble gas.", "properties": {"valence offset": {"bar": "missed, with a mean error in a change of 0.92 eV, against a bar of 0.35 and 1.76 for predicting no change", "least_change_taken_as_resolved": "0.95 eV"}, "conduction offset": {"bar": "missed, with a mean error in a change of 0.70 eV, against a bar of 0.35 and 1.42 for predicting no change", "least_change_taken_as_resolved": "0.95 eV"}}}, "warnings": ["Nothing tests how far the two crystals would react in time, or whether this interface could be grown. Other faces, endings or oxygen contents can give very different values."], "caution": "Some of these results are doubtful; see the notes after them.", "substrate": {"formula": "Sb2Se3", "space_group": "Pnma", "lattice_lengths_A": [11.993, 3.991, 11.636], "face": "(101)", "cells_in_the_ending": 1, "outer_planes_before_relaxing": "Se, Se at 1.4 Å, Sb at 1.8 Å, SbSe at 2.2 Å", "on_the_relaxed_bare_face": "each element's outermost atom lies at a depth of 0.0 Å for Se and 1.7 Å for Sb", "hse06_gap_eV": 1.34, "r2scan_rvv10_gap_without_spin_orbit_coupling_eV": 1.12, "spin_orbit_coupling_included": true, "bare_ionisation_energy_eV": 5.89, "bare_electron_affinity_eV": 4.55}, "film": {"formula": "Cu3TaS4", "space_group": "P-43m", "lattice_lengths_A": [5.448, 5.448, 5.448], "face": "(110)", "cells_in_the_ending": 1, "outer_planes_before_relaxing": "CuS, CuTaS₂ at 1.9 Å (the cut goes through a plane of Cu₂S₂, and leaves it partly filled, with CuS)", "on_the_relaxed_bare_face": "each element's outermost atom lies at a depth of 0.0 Å for S, 1.7 Å for Ta and 1.8 Å for Cu", "note": "The lattice lengths are the unstrained crystal's, and the bare levels the strained film's.", "hse06_gap_eV": 2.85, "r2scan_rvv10_gap_without_spin_orbit_coupling_eV": 2.06, "spin_orbit_coupling_included": true, "bare_ionisation_energy_eV": 7.75, "bare_electron_affinity_eV": 4.9}, "fit": "3 cells of Cu₃TaS₄(110) on 2 of Sb₂Se₃(101), with [1-10] along [010], in 133.4 Å² and 240 atoms; the film is strained by +3.6% and +2.2% in the plane and −2.0% along its normal", "values": {"valence_offset_eV": 0.15, "conduction_offset_eV": 1.65, "work_of_separation_J_per_m2": 0.37, "shortest_distance_across_A": 2.27, "interface_dipole_eV": null, "alignment": "between types I and II, as the two valence edges are nearly level"}, "standard_errors": {}, "definitions": {"valence_offset_eV": "The film's valence edge less the substrate's.", "conduction_offset_eV": "The film's conduction edge less the substrate's.", "work_of_separation_J_per_m2": "The energy to part the interface into two relaxed slabs, with the film still strained.", "shortest_distance_across_A": "The shortest distance between an atom of the substrate and one of the film.", "interface_dipole_eV": "How far joining raises the film's levels against the substrate's, from where a common vacuum level puts them."}, "search": ["the learned potential PET-MAD, with D3's dispersion, relaxed 32 placings, and has a work of separation of 0.54 J/m² for this one, against its own bare slabs", "Sb₂Se₃ ends, before relaxing and in one cell of its face, in Se, Se at 1.4 Å, Sb at 1.8 Å, SbSe at 2.2 Å", "Cu₃TaS₄ ends, before relaxing and in one cell of its face, in CuS, CuTaS₂ at 1.9 Å (the cut goes through a plane of Cu₂S₂, and leaves it partly filled, with CuS)"], "other_endings": [], "bonding": "shortest distance across 2.27 Å (Cu–Se, the film's atom first); contacts within 1.17 times their covalent radii and 0.7 Å of both atoms' shortest: Cu–Se 2.2 per nm² at 2.27–2.35 Å, Cu–Sb 0.7 per nm² at 2.72 Å, S–Sb 0.7 per nm² at 2.81 Å", "structure": {"cell_A": [[7.983, 0.0, 0.0], [0.0, 16.71, 0.0], [0.0, 0.0, 60.48]], "symbols": "Se Se Sb Se Sb Sb Se Sb Se Se Se Se Sb Se Sb Sb Se Sb Se Se Se Se Sb Se Sb Sb Se Sb Se Se Se Se Sb Se Sb Sb Se Sb Se Se Se Se Sb Se Sb Sb Se Sb Se Se Se Se Sb Se Sb Sb Se Sb Se Se Se Se Sb Se Sb Sb Se Sb Se Se Se Se Sb Se Sb Sb Se Sb Se Se Se Se Sb Se Sb Sb Se Sb Se Se Se Se Sb Se Sb Sb Se Sb Se Se Se Se Sb Se Sb Sb Se Sb Se Se Se Se Sb Se Sb Sb Se Sb Se Se Cu S Cu Ta S S S Cu Cu S Cu Ta S S S Cu Cu S Cu Ta S S S Cu Cu S Cu Ta S S S Cu Cu S Cu Ta S S S Cu Cu S Cu Ta S S S Cu Cu S Cu Ta S S S Cu Cu S Cu Ta S S S Cu Cu S Cu Ta S S S Cu Cu S Cu Ta S S S Cu Cu S Cu Ta S S S Cu Cu S Cu Ta S S S Cu Cu S Cu Ta S S S Cu Cu S Cu Ta S S S Cu Cu S Cu Ta S S S Cu", "substrate_atoms": 120, "positions_from_the_learned_potential_A": [[3.0, 14.91, 7.65], [1.0, 11.79, 8.91], [1.0, 14.41, 9.31], [0.99, 8.28, 9.35], [2.98, 6.59, 9.81], [2.99, 11.04, 10.73], [1.0, 4.12, 10.77], [2.99, 2.0, 11.38], [3.0, 13.41, 11.74], [1.0, 0.18, 12.11], [2.99, 6.96, 12.4], [1.0, 10.4, 12.92], [0.99, 5.1, 13.15], [2.99, 2.97, 13.78], [1.0, 12.84, 13.8], [1.0, 0.63, 14.76], [2.99, 15.55, 14.92], [2.99, 9.5, 15.26], [2.99, 12.14, 15.64], [2.99, 6.31, 15.83], [1.0, 9.39, 17.05], [1.0, 3.56, 17.25], [1.0, 6.2, 17.62], [1.0, 0.15, 17.96], [2.99, 15.07, 18.13], [2.99, 2.85, 19.09], [1.0, 12.73, 19.11], [2.99, 10.6, 19.72], [2.99, 5.29, 20.0], [1.0, 8.78, 20.48], [2.99, 15.53, 20.76], [1.0, 2.3, 21.24], [1.0, 13.71, 21.52], [2.99, 11.58, 22.13], [1.0, 4.74, 22.15], [1.0, 9.23, 23.11], [2.99, 7.45, 23.27], [2.99, 1.4, 23.61], [2.99, 4.04, 23.99], [2.99, 14.92, 24.18], [1.0, 1.29, 25.4], [1.0, 12.16, 25.6], [1.0, 14.81, 25.98], [1.0, 8.76, 26.31], [2.99, 6.97, 26.48], [2.99, 11.46, 27.44], [0.95, 4.65, 27.28], [2.97, 2.57, 28.1], [3.04, 13.86, 28.44], [1.01, 0.75, 28.83], [3.0, 7.46, 29.07], [0.99, 10.9, 29.52], [1.04, 5.73, 29.88], [2.95, 3.59, 30.49], [1.08, 13.2, 30.75], [0.9, 1.22, 31.41], [2.98, 16.2, 31.91], [2.98, 9.59, 31.75], [3.0, 12.48, 32.47], [1.71, 7.16, 32.14], [6.99, 14.91, 7.65], [4.99, 11.79, 8.91], [4.99, 14.41, 9.31], [4.98, 8.28, 9.35], [6.97, 6.59, 9.81], [6.99, 11.04, 10.73], [4.99, 4.12, 10.77], [6.98, 2.0, 11.38], [6.99, 13.41, 11.74], [4.99, 0.18, 12.11], [6.98, 6.96, 12.4], [4.99, 10.4, 12.92], [4.98, 5.1, 13.15], [6.99, 2.97, 13.78], [4.99, 12.84, 13.8], [4.99, 0.63, 14.76], [6.99, 15.55, 14.92], [6.99, 9.5, 15.26], [6.99, 12.14, 15.64], [6.99, 6.31, 15.83], [4.99, 9.39, 17.05], [4.99, 3.56, 17.25], [4.99, 6.2, 17.62], [4.99, 0.15, 17.96], [6.99, 15.07, 18.13], [6.99, 2.85, 19.09], [4.99, 12.73, 19.11], [6.99, 10.6, 19.72], [6.99, 5.29, 20.0], [4.99, 8.78, 20.48], [6.99, 15.53, 20.76], [4.99, 2.3, 21.24], [4.99, 13.71, 21.52], [6.99, 11.58, 22.13], [4.99, 4.74, 22.15], [4.99, 9.23, 23.11], [6.99, 7.45, 23.27], [6.99, 1.4, 23.61], [6.99, 4.04, 23.99], [6.99, 14.92, 24.18], [4.99, 1.29, 25.4], [4.99, 12.16, 25.6], [4.99, 14.81, 25.98], [4.99, 8.76, 26.31], [6.99, 6.97, 26.48], [6.99, 11.46, 27.44], [4.99, 4.72, 27.5], [7.05, 2.72, 28.03], [6.95, 13.88, 28.44], [4.89, 0.76, 28.87], [6.96, 7.5, 29.14], [5.05, 10.79, 29.65], [5.0, 5.68, 29.9], [6.98, 3.53, 30.49], [5.11, 13.28, 30.43], [4.99, 1.3, 31.42], [6.87, 16.21, 31.65], [6.82, 9.89, 31.83], [6.96, 12.44, 32.43], [4.9, 9.09, 33.4], [2.22, 10.64, 52.42], [0.43, 9.43, 52.83], [0.16, 13.67, 50.93], [0.09, 10.89, 51.04], [2.03, 12.23, 50.89], [6.26, 12.28, 51.0], [0.04, 9.59, 49.13], [6.06, 10.93, 49.13], [2.03, 10.81, 49.06], [4.07, 9.57, 49.09], [4.08, 13.69, 47.22], [4.08, 10.91, 47.22], [5.96, 12.24, 47.22], [2.2, 12.26, 47.22], [4.09, 9.57, 45.34], [2.09, 10.87, 45.33], [6.08, 10.87, 45.33], [0.1, 9.57, 45.32], [0.08, 13.69, 43.45], [0.09, 10.91, 43.44], [1.97, 12.24, 43.44], [6.19, 12.26, 43.44], [0.1, 9.57, 41.57], [6.08, 10.87, 41.55], [2.09, 10.87, 41.55], [4.09, 9.57, 41.54], [4.08, 13.69, 39.67], [4.08, 10.91, 39.66], [5.96, 12.24, 39.67], [2.2, 12.26, 39.67], [4.08, 9.56, 37.8], [2.06, 10.8, 37.83], [6.08, 10.88, 37.81], [0.06, 9.56, 37.81], [0.21, 13.63, 36.13], [0.07, 10.88, 35.92], [2.01, 12.13, 35.93], [6.28, 12.28, 35.99], [0.32, 9.41, 34.1], [1.95, 10.94, 33.89], [2.22, 5.07, 52.42], [0.43, 3.86, 52.83], [0.16, 8.1, 50.93], [0.09, 5.32, 51.04], [2.03, 6.66, 50.89], [6.26, 6.71, 51.0], [0.04, 4.02, 49.13], [6.06, 5.36, 49.13], [2.03, 5.24, 49.06], [4.07, 4.0, 49.09], [4.08, 8.12, 47.22], [4.08, 5.34, 47.22], [5.96, 6.67, 47.22], [2.2, 6.69, 47.22], [4.09, 4.0, 45.34], [2.09, 5.3, 45.33], [6.08, 5.3, 45.33], [0.1, 4.0, 45.32], [0.08, 8.12, 43.45], [0.09, 5.34, 43.44], [1.97, 6.67, 43.44], [6.19, 6.69, 43.44], [0.1, 4.0, 41.57], [6.08, 5.3, 41.55], [2.09, 5.3, 41.55], [4.09, 4.0, 41.54], [4.08, 8.12, 39.67], [4.08, 5.34, 39.66], [5.96, 6.67, 39.67], [2.2, 6.69, 39.67], [4.07, 3.99, 37.81], [2.02, 5.24, 37.82], [6.09, 5.28, 37.81], [0.07, 3.92, 37.74], [0.08, 8.04, 36.09], [0.03, 5.27, 35.86], [1.93, 6.63, 35.95], [6.2, 6.66, 35.96], [0.21, 3.93, 33.99], [1.63, 5.7, 33.87], [2.22, 16.21, 52.42], [0.43, 15.0, 52.83], [0.16, 2.53, 50.93], [0.09, 16.46, 51.04], [2.03, 1.09, 50.89], [6.26, 1.14, 51.0], [0.04, 15.16, 49.13], [6.06, 16.5, 49.13], [2.03, 16.38, 49.06], [4.07, 15.14, 49.09], [4.08, 2.55, 47.22], [4.08, 16.48, 47.22], [5.96, 1.1, 47.22], [2.2, 1.12, 47.22], [4.09, 15.14, 45.34], [2.09, 16.44, 45.33], [6.08, 16.44, 45.33], [0.1, 15.14, 45.32], [0.08, 2.55, 43.45], [0.09, 16.48, 43.44], [1.97, 1.1, 43.44], [6.19, 1.12, 43.44], [0.1, 15.14, 41.57], [6.08, 16.44, 41.55], [2.09, 16.44, 41.55], [4.09, 15.14, 41.54], [4.08, 2.55, 39.67], [4.08, 16.48, 39.66], [5.96, 1.1, 39.67], [2.2, 1.12, 39.67], [4.09, 15.15, 37.79], [2.09, 16.46, 37.79], [6.07, 16.51, 37.73], [0.1, 15.2, 37.83], [0.12, 2.49, 35.85], [0.13, 16.4, 35.85], [2.02, 1.07, 35.85], [6.27, 1.05, 35.79], [0.45, 14.86, 34.2], [2.12, 16.41, 34.06]], "relaxed_positions_A": [[3.0, 14.91, 7.65], [1.0, 11.79, 8.91], [1.0, 14.41, 9.31], [0.99, 8.28, 9.35], [2.98, 6.59, 9.81], [2.99, 11.04, 10.73], [1.0, 4.12, 10.77], [2.99, 2.0, 11.38], [3.0, 13.41, 11.74], [1.0, 0.18, 12.11], [2.99, 6.96, 12.4], [1.0, 10.4, 12.92], [0.99, 5.1, 13.15], [2.99, 2.97, 13.78], [1.0, 12.84, 13.8], [1.0, 0.63, 14.76], [2.99, 15.55, 14.92], [2.99, 9.5, 15.26], [2.99, 12.14, 15.64], [2.99, 6.31, 15.83], [1.0, 9.39, 17.05], [1.0, 3.56, 17.25], [1.0, 6.2, 17.62], [1.0, 0.15, 17.96], [2.99, 15.07, 18.13], [2.99, 2.85, 19.09], [1.0, 12.73, 19.11], [2.99, 10.6, 19.72], [2.99, 5.29, 20.0], [1.0, 8.78, 20.48], [2.99, 15.53, 20.76], [1.0, 2.3, 21.24], [1.0, 13.71, 21.52], [2.99, 11.58, 22.13], [1.0, 4.74, 22.15], [1.0, 9.23, 23.11], [2.99, 7.45, 23.27], [2.99, 1.4, 23.61], [2.99, 4.04, 23.99], [2.99, 14.92, 24.18], [1.0, 1.29, 25.4], [1.0, 12.16, 25.6], [1.0, 14.81, 25.98], [1.0, 8.76, 26.31], [2.99, 6.97, 26.48], [2.99, 11.46, 27.44], [0.95, 4.67, 27.3], [2.97, 2.52, 28.08], [3.02, 13.86, 28.44], [0.98, 0.73, 28.85], [2.99, 7.46, 29.05], [0.99, 10.89, 29.52], [1.03, 5.72, 29.83], [2.94, 3.57, 30.46], [1.08, 13.19, 30.74], [0.88, 1.16, 31.43], [2.97, 16.17, 31.9], [2.95, 9.43, 31.83], [2.99, 12.6, 32.51], [1.91, 7.06, 32.16], [6.99, 14.91, 7.65], [4.99, 11.79, 8.91], [4.99, 14.41, 9.31], [4.98, 8.28, 9.35], [6.97, 6.59, 9.81], [6.99, 11.04, 10.73], [4.99, 4.12, 10.77], [6.98, 2.0, 11.38], [6.99, 13.41, 11.74], [4.99, 0.18, 12.11], [6.98, 6.96, 12.4], [4.99, 10.4, 12.92], [4.98, 5.1, 13.15], [6.99, 2.97, 13.78], [4.99, 12.84, 13.8], [4.99, 0.63, 14.76], [6.99, 15.55, 14.92], [6.99, 9.5, 15.26], [6.99, 12.14, 15.64], [6.99, 6.31, 15.83], [4.99, 9.39, 17.05], [4.99, 3.56, 17.25], [4.99, 6.2, 17.62], [4.99, 0.15, 17.96], [6.99, 15.07, 18.13], [6.99, 2.85, 19.09], [4.99, 12.73, 19.11], [6.99, 10.6, 19.72], [6.99, 5.29, 20.0], [4.99, 8.78, 20.48], [6.99, 15.53, 20.76], [4.99, 2.3, 21.24], [4.99, 13.71, 21.52], [6.99, 11.58, 22.13], [4.99, 4.74, 22.15], [4.99, 9.23, 23.11], [6.99, 7.45, 23.27], [6.99, 1.4, 23.61], [6.99, 4.04, 23.99], [6.99, 14.92, 24.18], [4.99, 1.29, 25.4], [4.99, 12.16, 25.6], [4.99, 14.81, 25.98], [4.99, 8.76, 26.31], [6.99, 6.97, 26.48], [6.99, 11.46, 27.44], [4.98, 4.7, 27.52], [7.01, 2.7, 28.03], [6.93, 13.87, 28.43], [4.9, 0.75, 28.87], [6.95, 7.51, 29.13], [5.04, 10.78, 29.65], [4.98, 5.65, 29.93], [6.96, 3.53, 30.48], [5.08, 13.27, 30.47], [4.98, 1.26, 31.43], [6.85, 16.15, 31.62], [6.8, 9.91, 31.8], [6.96, 12.44, 32.41], [4.93, 9.07, 33.41], [2.24, 10.62, 52.44], [0.45, 9.41, 52.85], [0.18, 13.65, 50.95], [0.11, 10.87, 51.06], [2.06, 12.21, 50.91], [6.29, 12.26, 51.02], [0.07, 9.56, 49.15], [6.09, 10.91, 49.15], [2.06, 10.79, 49.08], [4.1, 9.55, 49.11], [4.1, 13.67, 47.24], [4.11, 10.89, 47.24], [5.99, 12.22, 47.24], [2.22, 12.24, 47.24], [4.12, 9.55, 45.37], [2.11, 10.85, 45.35], [6.11, 10.85, 45.35], [0.12, 9.55, 45.34], [0.11, 13.67, 43.47], [0.11, 10.89, 43.46], [1.99, 12.22, 43.46], [6.22, 12.24, 43.47], [0.12, 9.55, 41.59], [6.11, 10.85, 41.58], [2.12, 10.85, 41.57], [4.12, 9.55, 41.56], [4.1, 13.67, 39.69], [4.11, 10.89, 39.68], [5.99, 12.22, 39.69], [2.22, 12.24, 39.69], [4.11, 9.53, 37.82], [2.09, 10.8, 37.83], [6.1, 10.87, 37.8], [0.08, 9.56, 37.81], [0.22, 13.63, 36.11], [0.1, 10.88, 35.92], [2.03, 12.14, 35.94], [6.3, 12.27, 35.99], [0.37, 9.43, 34.09], [2.03, 10.95, 33.88], [2.24, 5.05, 52.44], [0.45, 3.84, 52.85], [0.18, 8.08, 50.95], [0.11, 5.3, 51.06], [2.06, 6.64, 50.91], [6.29, 6.69, 51.02], [0.07, 3.99, 49.15], [6.09, 5.34, 49.15], [2.06, 5.22, 49.08], [4.1, 3.98, 49.11], [4.1, 8.1, 47.24], [4.11, 5.32, 47.24], [5.99, 6.65, 47.24], [2.22, 6.67, 47.24], [4.12, 3.98, 45.37], [2.11, 5.28, 45.35], [6.11, 5.28, 45.35], [0.12, 3.98, 45.34], [0.11, 8.1, 43.47], [0.11, 5.32, 43.46], [1.99, 6.65, 43.46], [6.22, 6.67, 43.47], [0.12, 3.98, 41.59], [6.11, 5.28, 41.58], [2.12, 5.28, 41.57], [4.12, 3.98, 41.56], [4.1, 8.1, 39.69], [4.11, 5.32, 39.68], [5.99, 6.65, 39.69], [2.22, 6.67, 39.69], [4.09, 3.97, 37.82], [2.05, 5.22, 37.84], [6.1, 5.27, 37.81], [0.09, 3.91, 37.76], [0.09, 8.06, 36.06], [0.07, 5.27, 35.89], [1.95, 6.65, 36.0], [6.23, 6.65, 35.95], [0.27, 3.96, 34.0], [1.76, 5.68, 33.96], [2.24, 16.19, 52.44], [0.45, 14.98, 52.85], [0.18, 2.51, 50.95], [0.11, 16.44, 51.06], [2.06, 1.07, 50.91], [6.29, 1.12, 51.02], [0.07, 15.13, 49.15], [6.09, 16.48, 49.15], [2.06, 16.36, 49.08], [4.1, 15.12, 49.11], [4.1, 2.53, 47.24], [4.11, 16.46, 47.24], [5.99, 1.08, 47.24], [2.22, 1.1, 47.24], [4.12, 15.12, 45.37], [2.11, 16.42, 45.35], [6.11, 16.42, 45.35], [0.12, 15.12, 45.34], [0.11, 2.53, 43.47], [0.11, 16.46, 43.46], [1.99, 1.08, 43.46], [6.22, 1.1, 43.47], [0.12, 15.12, 41.59], [6.11, 16.42, 41.58], [2.12, 16.42, 41.57], [4.12, 15.12, 41.56], [4.1, 2.53, 39.69], [4.11, 16.46, 39.68], [5.99, 1.08, 39.69], [2.22, 1.1, 39.69], [4.12, 15.13, 37.81], [2.12, 16.44, 37.79], [6.1, 16.49, 37.76], [0.13, 15.18, 37.85], [0.17, 2.49, 35.85], [0.16, 16.41, 35.89], [2.06, 1.06, 35.85], [6.3, 1.05, 35.81], [0.43, 14.91, 34.19], [2.14, 16.39, 34.06]], "largest_force_eV_per_A": 0.037}, "notes_on_the_results": {"warnings": ["Cu₃TaS₄'s bare levels, and so the dipole, are those of its partly filled plane, and may be far from a real surface's. So may the line-up, where the crystals hardly bond.", "The joined cell has rearranged, moving an atom of Se in Sb₂Se₃ by 3.4 Å, and another search could end elsewhere.", "Alone, the slab of Cu₃TaS₄ has rearranged, moving an atom of Cu by 3.9 Å. Its bare levels are that slab's, and the work is measured against it.", "The joined cell is the search's own, and wasn't started again from the lower bare film, so it may not be the lowest. A lower one would have a higher work, and could have another line-up and dipole.", "The comparison with measurements had each search's own bare slabs and joined cell, so it doesn't test a work that is found this way."], "why_null": "Values of interface_dipole_eV that aren't known to be sound are left out."}, "run_times": ["structure search with the learned potential PET-MAD and D3 (240 atoms): 482 s on 16 vCPUs (AMD EPYC).", "r²SCAN+rVV10 potentials and edges of a bulk crystal in our DFT code, 2 runs (8 to 20 atoms): 9 to 27 s each on 16 vCPUs (AMD EPYC).", "HSE06 band edges of a bulk crystal in our DFT code, 2 runs (8 to 20 atoms): 15 to 43 s each on 16 vCPUs (AMD EPYC).", "r²SCAN+rVV10 relaxation of a slab in our DFT code, 3 runs (120 to 240 atoms): 416 to 1,636 s each on 16 vCPUs (Intel Xeon).", "r²SCAN+rVV10 single point of a slab in our DFT code (240 atoms): 519 s on 60 vCPUs (Intel Xeon).", "r²SCAN+rVV10 single point of a slab in our DFT code, 2 runs (120 atoms): 178 to 185 s each on 16 vCPUs (AMD EPYC, Intel Xeon).", "r²SCAN+rVV10 relaxation of the film that starts from the table's slab in our DFT code (120 atoms): 179 s on 16 vCPUs (Intel Xeon).", "r²SCAN+rVV10 single point of the film that starts from the table's slab in our DFT code (120 atoms): 112 s on 16 vCPUs (Intel Xeon).", "HSE06 band edges of Sb₂Se₃, at listed points and over the zone, in our DFT code (20 atoms): 54 s on 16 vCPUs (Intel Xeon).", "HSE06 band edges of Cu₃TaS₄, at listed points and over the zone, in our DFT code (8 atoms): 20 s on 16 vCPUs (AMD EPYC)."]}